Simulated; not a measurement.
{"formula": "SrB2Se4", "space_group": "R-3", "property": "band gap", "method": {"name": "HSE06, without phonons or spin–orbit coupling, but for the values that name the coupling", "program": "dft", "known_error": "In our tests on 150 semiconductors to which it gave 1 to 4 eV, HSE06 missed the measured gap by 0.3 eV on average, and was up to about 1 eV too narrow in ionic ones."}, "notes": ["Coordinates of k are in the reciprocal axes of the conventional cell."], "caution": "The crystal's structure or ground state is in some doubt; see the notes after the results.", "structure": {"cell": {"a": 9.148, "c": 22.025}, "sites": [["Sr", "3a", 0, 0, 0], ["Sr", "6c", 0, 0, 0.1947], ["B", "18f", 0.0343, 0.2178, 0.5832], ["Se", "18f", 0.0369, 0.2361, 0.4121], ["Se", "18f", 0.0507, 0.2815, 0.9074]], "relaxed_in": "r²SCAN+rVV10", "starting_structure": "a guess, made by putting other elements into another crystal's structure, and relaxing or resizing it with learned potentials"}, "values": {"band_gap_eV": 3.21, "gap_type": "direct", "valence_top_at": "zone-boundary point k = (0, 0.5, 1)", "conduction_bottom_at": "zone-boundary point k = (0, 0.5, 1)", "least_direct_gap_eV": 3.21, "band_gap_with_spin_orbit_eV": 3.2}, "ground_state": {"method": "r²SCAN+rVV10", "program": "dft", "energy_above_hull_meV_per_atom": 53, "band_gap_eV": 2.7, "magnetic_order": "none"}, "notes_on_the_results": {"notes": ["The gap with spin–orbit coupling is HSE06's, less the 0.01 eV that the coupling takes from the gap in r²SCAN on this structure.", "The remaining notes are on the crystal's structure and ground state.", "Another structure of this formula, one from our own calculations in space group Cccm, lies 52 meV per atom below the crystal."]}, "run_times": {"this_property": ["HSE06 single point with band energies (21 atoms, 16 k-points, bands at 2 k-points): 22 s on 16 vCPUs (AMD EPYC).", "r²SCAN single point, 2 runs (21 atoms): 37 s (4×4×4 k-mesh) and 41 s (16 k-points) on 4 vCPUs (Intel Xeon).", "r²SCAN single point with band energies, 2 runs (21 atoms, 16 k-points): 9 s (bands at 24 k-points) and 12 s (bands at 43 k-points) on 16 vCPUs.", "r²SCAN single point with band energies (21 atoms, 16 k-points, bands at 15 k-points): 37 s on 4 vCPUs (Intel Xeon).", "r²SCAN+SOC single point with band energies (21 atoms, 16 k-points, with a search for the band edges over many further k-points): 12 s on 16 vCPUs (AMD EPYC).", "Together these used 22 vCPU-minutes.", "Of these, the runs added for a study of the band edges with spin–orbit coupling (methods run: r²SCAN, r²SCAN+SOC) used 16 vCPU-minutes.", "A calculation may also rest on runs that weren't added for it."]}}